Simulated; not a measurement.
{"formula": "Ra2LuRuO6", "space_group": "Fm-3m", "property": "Bader charges", "method": {"name": "r²SCAN, with Bader's analysis of the density", "program": "our DFT code", "known_error": "In our tests on over 100 crystals, our DFT code's and VASP's mean charges of an element differed by 0.01 e in the median, and by about 0.3 e at most, in perchlorates, where our DFT code's match a calculation with all the electrons."}, "notes": ["A Bader charge is not an oxidation state: in a salt it's usually smaller, and in an alloy it also counts how the atoms share the space.", "Our own script averages the atoms' charges, and gives any maximum of the density on a bond between two like atoms of a non-metal or metalloid to those atoms.", "The values leave out spin–orbit coupling.", "The remaining notes are on the crystal's structure and ground state.", "Nearly all the compounds of Ra from which the hull is built are copies of like elements' compounds, so a missing competing phase is likelier than usual.", "The magnetic orders were compared without spin–orbit coupling, which is strong on Ru, and can change which is lowest.", "r²SCAN can choose the wrong magnetic order, or give one to a crystal that really has none."], "caution": "The crystal's structure or ground state is in some doubt; see the notes after the results.", "values": {"mean_charges_e": {"Ra": 1.62, "Lu": 2.17, "Ru": 2.1, "O": -1.25}, "mean_basin_volumes_Å3": {"Ra": 24.3, "Lu": 11.5, "Ru": 9.8, "O": 12.8}}, "structure": {"cell": {"a": 8.373}, "sites": [["Ra", "8c", 0.25, 0.25, 0.25], ["Lu", "4a", 0, 0, 0], ["Ru", "4b", 0.5, 0.5, 0.5], ["O", "24e", 0.2639, 0, 0]], "relaxed_in": "r²SCAN", "starting_structure": "a guess, made by putting other elements into another crystal's structure, with its cell estimated from like compounds, by learned potentials and a fit to DFT's volumes"}, "ground_state": {"method": "r²SCAN", "program": "our DFT code", "energy_above_hull_meV_per_atom": 0, "magnetic_order": "antiferromagnetic"}, "notes_on_the_results": {"notes": ["The remaining notes are on the crystal's structure and ground state.", "Without a U, the gap in r²SCAN of a compound with moments on an open d shell can be several times too narrow."]}, "run_times": {"this_property": ["Our DFT code, r²SCAN single point with Bader charges (20 atoms, 150 k-points, spin-polarised): 20 s on 16 vCPUs (Intel Xeon)."]}}